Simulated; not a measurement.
{"material": "P6₃/mmc InGaO₃(11-20) on I-42m Cu₂ZnGeSe₄(101)", "family": "junctions of semiconductors and insulators", "design": {"substrate": "Cu2ZnGeSe4", "film": "InGaO3", "fit": 1}, "method": "One abrupt interface between two stoichiometric slabs in vacuum, at 0 K, with the film strained to the substrate. Indices are on the axes of each space group's standard setting. Each crystal was relaxed beforehand in r²SCAN+rVV10 in VASP. The learned potential PET-MAD ranked its faces and endings, and with D3 chose the arrangement, and but for magnetic metals and some other magnets set the film's thinning and inner displacements and each slab's far face, which DFT holds as they are. r²SCAN+rVV10 in our DFT code (PAW, 480 eV, dipole correction) relaxed up to 6 Å on each side of the interface, and the same atoms of each slab alone, for up to three pairs of endings. The values are those of the pair with the highest work of separation less the cost of its two cuts, which is the potential's less what the bare slabs gain in DFT. Band edges are those of the unstrained bulk crystals in HSE06, plus any spin–orbit shift from r²SCAN in VASP, lined up by the atoms' potentials in each slab's middle, and followed to the interface along any field there.", "check_against_measurements": {"summary": "The valence offsets were compared with published measurements on 103 pairs, whatever face was measured, and the conduction offsets on 40, many of them derived from measured gaps. They were 0.91 and 0.93 eV off (root mean square). Half of the valence offsets were within 0.38 eV, but 19 missed by over 1 eV, and the worst by 3.9 eV. Sorted afterwards, those with a face that is said to be made neutral by a partly filled plane, or with a warning of a field, did no better than predicting no change, and those with a gap of over 6 eV were about 1.2 eV off. The work and the dipole are unchecked. About a fifth of the library was added after this comparison: most of its magnets, ordered alloys and semimetals, every crystal of over 24 atoms, and those with Pr, Nd or a noble gas.", "properties": {"valence offset": {"bar": "missed, with a mean error in a change of 0.92 eV, against a bar of 0.35 and 1.76 for predicting no change", "least_change_taken_as_resolved": "0.95 eV"}, "conduction offset": {"bar": "missed, with a mean error in a change of 0.70 eV, against a bar of 0.35 and 1.42 for predicting no change", "least_change_taken_as_resolved": "0.95 eV"}}}, "known_limit": "Our DFT code often warns that a k-mesh, which is shifted off Γ, lacks the crystal's symmetry. For 107 bulk crystals with that warning, the HSE06 gaps were within 0.1 eV of VASP's. Its effect on the slabs is untested.", "warnings": ["Nothing tests how far the two crystals would react in time, or whether this interface could be grown. Other faces, endings or oxygen contents can give very different values."], "caution": "Some of these results are doubtful; see the notes after them.", "substrate": {"formula": "Cu2ZnGeSe4", "space_group": "I-42m", "lattice_lengths_A": [5.562, 5.562, 11.136], "face": "(101)", "cells_in_the_ending": 1, "outer_planes_before_relaxing": "Cu, Se at 0.6 Å, Zn at 1.2 Å, Se at 1.9 Å", "on_the_relaxed_bare_face": "each element's outermost atom lies at a depth of 0.0 Å for Se, 0.8 Å for Cu, 1.5 Å for Zn and 3.6 Å for Ge", "hse06_gap_eV": 0.8, "r2scan_rvv10_gap_without_spin_orbit_coupling_eV": 0.11, "spin_orbit_coupling_included": true, "bare_ionisation_energy_eV": 5.73, "bare_electron_affinity_eV": 4.93}, "film": {"formula": "InGaO3", "space_group": "P6_3/mmc", "lattice_lengths_A": [3.322, 3.322, 12.027], "face": "(11-20)", "cells_in_the_ending": 1, "outer_planes_before_relaxing": "In₂Ga₂O₆, In₂Ga₂O₆ at 1.7 Å", "on_the_relaxed_bare_face": "each element's outermost atom lies at a depth of 0.0 Å for O, 0.2 Å for In and 0.2 Å for Ga", "note": "The lattice lengths are the unstrained crystal's, and the bare levels the strained film's.", "hse06_gap_eV": 3.3, "r2scan_rvv10_gap_without_spin_orbit_coupling_eV": 2.19, "spin_orbit_coupling_included": true, "bare_ionisation_energy_eV": 7.26, "bare_electron_affinity_eV": 3.96}, "fit": "1 cell of InGaO₃(11-20) on 2 of Cu₂ZnGeSe₄(101), with [1-100] along [010], in 69.2 Å² and 190 atoms; the film is strained by +3.5% and −3.3% in the plane and +0.5% along its normal", "values": {"valence_offset_eV": -2.92, "conduction_offset_eV": -0.42, "work_of_separation_J_per_m2": 1.08, "shortest_distance_across_A": 1.93, "interface_dipole_eV": -1.4, "alignment": "staggered (type II), with the lower conduction edge in InGaO₃ and the higher valence edge in Cu₂ZnGeSe₄"}, "standard_errors": {"work_of_separation_J_per_m2": 0.01, "valence_offset_eV": 0.55, "conduction_offset_eV": 0.55, "interface_dipole_eV": 0.56, "shortest_distance_across_A": 0.09}, "definitions": {"valence_offset_eV": "The film's valence edge less the substrate's.", "conduction_offset_eV": "The film's conduction edge less the substrate's.", "work_of_separation_J_per_m2": "The energy to part the interface into two relaxed slabs, with the film still strained.", "shortest_distance_across_A": "The shortest distance between an atom of the substrate and one of the film.", "interface_dipole_eV": "How far joining raises the film's levels against the substrate's, from where a common vacuum level puts them.", "standard_errors": "Rough allowances for tied endings, a field in a slab, charge in r²SCAN's bands or a semimetal's gap on the k-mesh. They aren't statistical, and leave out the method's own error."}, "search": ["the learned potential PET-MAD, with D3's dispersion, relaxed 32 placings of 2 pairs of endings, and has a work of separation of 1.15 J/m² for this one", "Cu₂ZnGeSe₄ ends, before relaxing and in one cell of its face, in Cu, Se at 0.6 Å, Zn at 1.2 Å, Se at 1.9 Å", "InGaO₃ ends, before relaxing and in one cell of its face, in In₂Ga₂O₆, In₂Ga₂O₆ at 1.7 Å"], "other_endings": ["in the same DFT with Cu₂ZnGeSe₄ ending in Se, Ge at 0.6 Å, Se at 1.2 Å, Cu at 1.8 Å, which ranks 0.01 J/m² behind: valence offset −1.90 eV, conduction offset +0.60 eV, dipole −0.36 eV and work of separation 1.07 J/m², with a bare ionisation energy of 5.71 eV for Cu₂ZnGeSe₄ and O–Ge nearest across (its joined cell's furthest atom, of O, moved 2.02 Å; less sure, for a rearranged joined cell and the start of a reaction or of mixing)", "another pair of endings ties with the first, in this ranking or in the potential's alone, so its values could have come first"], "bonding": "shortest distance across 1.93 Å (O–Zn, the film's atom first); contacts within 1.17 times their covalent radii and 0.7 Å of both atoms' shortest: O–Zn 4.3 per nm² at 1.93–2.09 Å, O–Cu 4.3 per nm² at 1.98–2.21 Å, In–Se 2.9 per nm² at 2.49–2.59 Å, Ga–Cu 1.4 per nm² at 2.71 Å", "structure": {"cell_A": [[5.562, 0.0, 0.0], [0.0, 12.448, 0.0], [0.0, 0.0, 56.0]], "symbols": "Se Ge Se Cu Se Zn Se Cu Se Ge Se Cu Se Zn Se Cu Se Ge Se Cu Se Zn Se Cu Se Ge Se Cu Se Zn Se Cu Se Ge Se Cu Se Zn Se Cu Se Ge Se Cu Se Zn Se Cu Se Ge Se Cu Se Zn Se Cu Se Ge Se Cu Se Zn Se Cu Se Ge Se Cu Se Zn Se Cu Se Ge Se Cu Se Zn Se Cu In In Ga Ga O O O O O O In In Ga Ga O O O O O O In In Ga Ga O O O O O O In In Ga Ga O O O O O O In In Ga Ga O O O O O O In In Ga Ga O O O O O O In In Ga Ga O O O O O O In In Ga Ga O O O O O O In In Ga Ga O O O O O O In In Ga Ga O O O O O O In In Ga Ga O O O O O O", "substrate_atoms": 80, "positions_from_the_learned_potential_A": [[1.17, 5.48, 7.0], [3.19, 1.03, 8.12], [4.24, 3.12, 8.0], [2.77, 4.89, 8.72], [1.31, 0.59, 9.45], [5.56, 2.62, 10.03], [1.45, 4.46, 10.69], [2.77, 0.04, 11.29], [4.16, 1.88, 11.95], [2.78, 3.75, 12.55], [4.14, 5.65, 13.13], [5.56, 1.26, 13.79], [1.42, 3.07, 14.41], [5.56, 4.99, 15.04], [4.2, 0.69, 15.66], [2.78, 2.5, 16.28], [4.14, 4.34, 16.95], [5.56, 0.01, 17.53], [1.36, 1.91, 18.1], [5.56, 3.74, 18.77], [1.42, 5.56, 19.39], [2.78, 1.25, 20.01], [4.2, 3.18, 20.64], [2.78, 4.99, 21.26], [1.36, 0.6, 21.92], [5.56, 2.5, 22.5], [1.36, 4.39, 23.08], [2.78, 0.01, 23.74], [4.2, 1.82, 24.36], [2.78, 3.74, 24.99], [4.2, 5.66, 25.61], [0.05, 1.31, 26.23], [1.45, 3.11, 26.92], [0.03, 4.98, 27.49], [4.12, 0.66, 27.98], [2.93, 2.6, 28.78], [4.44, 4.32, 29.49], [5.5, 12.36, 29.82], [1.34, 1.78, 30.35], [0.93, 4.16, 30.8], [3.95, 11.7, 7.0], [0.41, 7.25, 8.12], [1.46, 9.34, 8.0], [5.55, 11.12, 8.72], [4.09, 6.81, 9.45], [2.78, 8.85, 10.03], [4.23, 10.69, 10.69], [5.55, 6.27, 11.29], [1.38, 8.1, 11.95], [5.56, 9.97, 12.55], [1.36, 11.87, 13.13], [2.78, 7.48, 13.79], [4.2, 9.3, 14.41], [2.78, 11.22, 15.04], [1.42, 6.91, 15.66], [5.56, 8.73, 16.28], [1.36, 10.56, 16.95], [2.78, 6.24, 17.53], [4.14, 8.13, 18.1], [2.78, 9.97, 18.77], [4.2, 11.78, 19.39], [5.56, 7.48, 20.01], [1.42, 9.4, 20.64], [5.56, 11.21, 21.26], [4.14, 6.82, 21.92], [2.78, 8.72, 22.5], [4.14, 10.62, 23.08], [5.56, 6.23, 23.74], [1.42, 8.04, 24.36], [5.56, 9.96, 24.99], [1.42, 11.88, 25.61], [2.67, 7.39, 26.34], [4.14, 9.25, 26.8], [2.84, 11.18, 27.38], [1.43, 6.68, 28.33], [0.08, 8.61, 28.54], [1.41, 10.55, 29.15], [5.47, 7.18, 30.74], [3.5, 8.22, 30.0], [3.24, 10.48, 30.67], [2.56, 1.02, 48.83], [2.5, 7.24, 48.83], [1.04, 10.63, 48.75], [4.02, 4.4, 48.75], [2.83, 10.98, 48.94], [2.23, 4.75, 48.94], [0.69, 0.1, 49.0], [4.11, 2.48, 48.96], [4.36, 6.33, 49.0], [0.94, 8.7, 48.96], [5.31, 1.4, 47.37], [5.31, 7.62, 47.37], [3.59, 10.65, 47.29], [1.46, 4.43, 47.29], [5.45, 10.6, 47.25], [5.16, 4.37, 47.25], [3.57, 0.25, 47.13], [1.6, 2.4, 47.36], [1.49, 6.47, 47.13], [3.45, 8.63, 47.36], [2.53, 1.38, 45.59], [2.52, 7.61, 45.59], [0.74, 10.69, 45.58], [4.32, 4.47, 45.58], [2.62, 10.63, 45.63], [2.43, 4.4, 45.64], [0.69, 0.25, 45.63], [4.4, 2.45, 45.59], [4.36, 6.47, 45.63], [0.65, 8.68, 45.59], [5.31, 1.34, 43.95], [5.3, 7.57, 43.95], [3.46, 10.68, 43.94], [1.59, 4.46, 43.95], [5.35, 10.68, 43.94], [5.27, 4.46, 43.95], [3.44, 0.25, 43.95], [1.61, 2.44, 43.94], [1.61, 6.47, 43.95], [3.44, 8.66, 43.95], [2.53, 1.34, 42.28], [2.52, 7.57, 42.28], [0.68, 10.68, 42.28], [4.37, 4.46, 42.28], [2.57, 10.68, 42.28], [2.49, 4.46, 42.28], [0.66, 0.25, 42.28], [4.39, 2.44, 42.28], [4.39, 6.47, 42.28], [0.66, 8.66, 42.28], [5.31, 1.34, 40.61], [5.3, 7.57, 40.61], [3.46, 10.68, 40.61], [1.59, 4.46, 40.61], [5.35, 10.68, 40.61], [5.27, 4.46, 40.61], [3.44, 0.25, 40.61], [1.61, 2.44, 40.61], [1.61, 6.47, 40.61], [3.44, 8.66, 40.61], [2.53, 1.34, 38.94], [2.52, 7.57, 38.94], [0.68, 10.68, 38.94], [4.37, 4.46, 38.94], [2.57, 10.68, 38.94], [2.49, 4.46, 38.94], [0.66, 0.25, 38.94], [4.39, 2.44, 38.94], [4.39, 6.47, 38.94], [0.66, 8.66, 38.94], [5.31, 1.34, 37.27], [5.3, 7.57, 37.27], [3.46, 10.68, 37.27], [1.59, 4.46, 37.27], [5.35, 10.68, 37.27], [5.27, 4.46, 37.27], [3.44, 0.25, 37.27], [1.61, 2.44, 37.27], [1.61, 6.47, 37.27], [3.44, 8.66, 37.27], [2.52, 1.32, 35.63], [2.52, 7.6, 35.62], [0.67, 10.7, 35.6], [4.33, 4.49, 35.65], [2.56, 10.67, 35.59], [2.44, 4.44, 35.57], [0.64, 0.28, 35.52], [4.32, 2.48, 35.7], [4.37, 6.47, 35.57], [0.66, 8.66, 35.59], [5.28, 1.67, 34.02], [5.32, 7.57, 33.95], [3.43, 10.7, 33.91], [1.55, 4.46, 33.9], [5.3, 10.56, 33.97], [5.24, 4.29, 34.0], [3.62, 0.28, 34.0], [1.68, 2.38, 33.85], [1.61, 6.46, 33.96], [3.42, 8.64, 33.8], [2.68, 1.09, 32.33], [2.63, 7.3, 32.28], [0.55, 10.34, 32.29], [4.22, 4.34, 32.32], [2.23, 11.1, 32.49], [2.32, 4.66, 32.17], [4.9, 11.31, 31.31], [4.31, 2.47, 32.3], [4.59, 6.23, 32.29], [0.72, 8.46, 32.14]], "relaxed_positions_A": [[1.17, 5.48, 7.0], [3.19, 1.03, 8.12], [4.24, 3.12, 8.0], [2.77, 4.89, 8.72], [1.31, 0.59, 9.45], [5.56, 2.62, 10.03], [1.45, 4.46, 10.69], [2.77, 0.04, 11.29], [4.16, 1.88, 11.95], [2.78, 3.75, 12.55], [4.14, 5.65, 13.13], [5.56, 1.26, 13.79], [1.42, 3.07, 14.41], [5.56, 4.99, 15.04], [4.2, 0.69, 15.66], [2.78, 2.5, 16.28], [4.14, 4.34, 16.95], [5.56, 0.01, 17.53], [1.36, 1.91, 18.1], [5.56, 3.74, 18.77], [1.42, 5.56, 19.39], [2.78, 1.25, 20.01], [4.2, 3.18, 20.64], [2.78, 4.99, 21.26], [1.36, 0.6, 21.92], [5.56, 2.5, 22.5], [1.36, 4.39, 23.08], [2.78, 0.01, 23.74], [4.2, 1.82, 24.36], [2.78, 3.74, 24.99], [4.2, 5.66, 25.61], [0.05, 1.3, 26.22], [1.44, 3.11, 26.92], [0.02, 4.99, 27.49], [4.11, 0.7, 27.98], [2.88, 2.62, 28.78], [4.42, 4.33, 29.48], [5.47, 12.39, 29.81], [1.33, 1.8, 30.4], [0.93, 4.18, 30.81], [3.95, 11.7, 7.0], [0.41, 7.25, 8.12], [1.46, 9.34, 8.0], [5.55, 11.12, 8.72], [4.09, 6.81, 9.45], [2.78, 8.85, 10.03], [4.23, 10.69, 10.69], [5.55, 6.27, 11.29], [1.38, 8.1, 11.95], [5.56, 9.97, 12.55], [1.36, 11.87, 13.13], [2.78, 7.48, 13.79], [4.2, 9.3, 14.41], [2.78, 11.22, 15.04], [1.42, 6.91, 15.66], [5.56, 8.73, 16.28], [1.36, 10.56, 16.95], [2.78, 6.24, 17.53], [4.14, 8.13, 18.1], [2.78, 9.97, 18.77], [4.2, 11.78, 19.39], [5.56, 7.48, 20.01], [1.42, 9.4, 20.64], [5.56, 11.21, 21.26], [4.14, 6.82, 21.92], [2.78, 8.72, 22.5], [4.14, 10.62, 23.08], [5.56, 6.23, 23.74], [1.42, 8.04, 24.36], [5.56, 9.96, 24.99], [1.42, 11.88, 25.61], [2.69, 7.4, 26.33], [4.14, 9.25, 26.82], [2.85, 11.21, 27.38], [1.44, 6.7, 28.33], [0.13, 8.66, 28.52], [1.42, 10.6, 29.17], [5.49, 7.17, 30.73], [3.51, 8.25, 30.05], [3.27, 10.52, 30.69], [2.57, 0.99, 48.84], [2.51, 7.22, 48.84], [1.05, 10.61, 48.76], [4.03, 4.38, 48.76], [2.84, 10.96, 48.95], [2.24, 4.73, 48.95], [0.71, 0.08, 49.01], [4.13, 2.45, 48.97], [4.38, 6.31, 49.01], [0.96, 8.68, 48.97], [5.32, 1.38, 47.38], [5.32, 7.6, 47.38], [3.6, 10.63, 47.3], [1.48, 4.4, 47.3], [5.47, 10.58, 47.26], [5.18, 4.35, 47.26], [3.58, 0.23, 47.14], [1.61, 2.38, 47.37], [1.5, 6.45, 47.14], [3.47, 8.61, 47.37], [2.55, 1.36, 45.6], [2.53, 7.59, 45.6], [0.75, 10.67, 45.59], [4.33, 4.45, 45.59], [2.64, 10.61, 45.64], [2.44, 4.38, 45.65], [0.71, 0.23, 45.64], [4.41, 2.43, 45.6], [4.37, 6.45, 45.64], [0.67, 8.65, 45.6], [5.32, 1.32, 43.95], [5.32, 7.54, 43.96], [3.48, 10.66, 43.95], [1.6, 4.43, 43.96], [5.36, 10.66, 43.95], [5.28, 4.44, 43.96], [3.45, 0.23, 43.96], [1.63, 2.42, 43.95], [1.63, 6.45, 43.96], [3.45, 8.64, 43.96], [2.54, 1.32, 42.29], [2.54, 7.54, 42.29], [0.7, 10.66, 42.28], [4.38, 4.43, 42.29], [2.58, 10.66, 42.28], [2.5, 4.44, 42.29], [0.67, 0.23, 42.29], [4.41, 2.42, 42.28], [4.41, 6.45, 42.29], [0.67, 8.64, 42.29], [5.32, 1.32, 40.62], [5.32, 7.54, 40.62], [3.48, 10.66, 40.62], [1.6, 4.43, 40.62], [5.36, 10.66, 40.62], [5.28, 4.44, 40.62], [3.45, 0.23, 40.62], [1.63, 2.42, 40.62], [1.63, 6.45, 40.62], [3.45, 8.64, 40.62], [2.54, 1.32, 38.95], [2.54, 7.54, 38.95], [0.7, 10.66, 38.95], [4.38, 4.43, 38.95], [2.58, 10.66, 38.95], [2.5, 4.44, 38.95], [0.67, 0.23, 38.95], [4.41, 2.42, 38.95], [4.41, 6.45, 38.95], [0.67, 8.64, 38.95], [5.32, 1.32, 37.28], [5.32, 7.54, 37.28], [3.48, 10.66, 37.28], [1.6, 4.43, 37.28], [5.36, 10.66, 37.28], [5.28, 4.44, 37.28], [3.45, 0.23, 37.28], [1.63, 2.42, 37.28], [1.63, 6.45, 37.28], [3.45, 8.64, 37.28], [2.54, 1.3, 35.63], [2.54, 7.58, 35.61], [0.68, 10.69, 35.6], [4.35, 4.47, 35.65], [2.57, 10.65, 35.62], [2.46, 4.42, 35.59], [0.66, 0.25, 35.55], [4.35, 2.46, 35.72], [4.39, 6.45, 35.59], [0.67, 8.64, 35.61], [5.3, 1.64, 34.02], [5.33, 7.56, 33.94], [3.43, 10.67, 33.92], [1.57, 4.44, 33.91], [5.3, 10.54, 33.99], [5.27, 4.27, 34.02], [3.64, 0.26, 34.03], [1.7, 2.35, 33.87], [1.61, 6.44, 33.98], [3.42, 8.61, 33.83], [2.71, 1.03, 32.32], [2.62, 7.27, 32.28], [0.54, 10.35, 32.29], [4.25, 4.33, 32.32], [2.22, 11.09, 32.54], [2.35, 4.65, 32.2], [4.9, 11.4, 31.37], [4.3, 2.45, 32.34], [4.61, 6.22, 32.3], [0.7, 8.47, 32.16]], "largest_force_eV_per_A": 0.014}, "notes_on_the_results": {"warnings": ["The slab of InGaO₃ carries a field, by which its levels are put 0.19 eV lower at the interface than in its middle. The values are less sure for that.", "In the slab of InGaO₃, the elements' potentials have shifted from the bulk's by amounts that differ by 0.27 eV, and their mean places its edges.", "In r²SCAN's narrower gaps the two crystals' bands overlap, so charge that passes between them may make the offsets too small.", "The joined cell has rearranged, moving an atom of Zn in Cu₂ZnGeSe₄ by 3.0 Å and an atom of O in InGaO₃ by 2.1 Å, and another search could end elsewhere.", "The crystals have begun to react or mix, and the values include that. These atoms have lost at least half of their shortest bonds to their own crystal, and are bonded to the other: 1 O of InGaO₃ (from In to Zn)."]}, "run_times": ["structure search with the learned potential PET-MAD and D3 (190 atoms): 529 s on 16 vCPUs (AMD EPYC).", "r²SCAN+rVV10 potentials and edges of a bulk crystal in our DFT code, 2 runs (8 to 10 atoms): 6 to 9 s each on 16 vCPUs (AMD EPYC, Intel Xeon).", "HSE06 band edges of a bulk crystal in our DFT code, 2 runs (8 to 10 atoms): 8 to 12 s each on 16 vCPUs (AMD EPYC).", "r²SCAN+rVV10 relaxation of a slab in our DFT code, 5 runs (80 to 190 atoms): 132 to 1,658 s each on 16 vCPUs (Intel Xeon).", "r²SCAN+rVV10 single point of a slab in our DFT code, 5 runs (80 to 190 atoms): 54 to 714 s each on 16 vCPUs (Intel Xeon)."]}